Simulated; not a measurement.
{"reaction": "HfH3I + SiH4 → HfH4 + SiH3I", "what": "Exchange of ligands in the gas: I on Hf changes places with H on the Si of SiH4.", "about": "One reaction of two uncharged molecules in the gas. The first is a precursor for atomic layer or chemical vapour deposition, a fragment of one or the product of its earlier exchanges, and the other a co-reactant, etchant, by-product or radical that it may meet. Such reactions run where doses overlap, and are only analogues of those on a surface. The reaction was listed by rule, so the same pair may react faster in another way, and its molecules may never have been made. Each is taken as a monomer, though some, such as BH3 and many of Al's, dimerise. Formulas show which atoms are joined, and no multiple bonds.", "method": {"program": "PySCF 2.15.1, in Gaussian basis sets with density fitting. Elements beyond Kr have scalar-relativistic core potentials, and lighter ones no relativity.", "search": "The learned potential OrbMol-v2 searched each molecule's shapes, conformers and spins. It sought the path from random guesses with the bonds half made, and by drawing the free molecules together, and followed each saddle down on both sides. Isomers of one complex are taken to interconvert freely.", "structures": "The lowest few forms of each molecule and the lowest path's saddles were relaxed in ωB97X-D3(BJ), in def2-TZVP with def2-SVP on C and H. So were that path's intermediates, and the reactants' complex and the deepest one where the potential binds them by over 34 kJ/mol, in one whole spin. That functional also gave the harmonic vibrations (by finite differences), the dipoles, the Mayer bond orders and the Hirshfeld charges, whose free atoms are spherical, spin-restricted Hartree–Fock ones.", "energies": "Single points on those structures in def2-TZVPD, with no counterpoise correction. ωB97M-V is the main method, and each molecule has the spin that is lowest in it. Open shells are unrestricted, and so is a singlet saddle, pair's complex or molecule with a partly filled d shell, where ωB97X-D3(BJ) finds that lower. Those states were tested for stability only in that functional, from which the others start. The d⁰ molecules of Cr, Ru and Os were tested too, unless a doubt says otherwise, but are taken as open shells only where all four functionals prefer that by 8 kJ/mol or more, since exact exchange favours it. Other singlet molecules are restricted and untested. r²SCAN has no exact exchange, and usually puts barriers too low. Spin–orbit coupling is left out, but for the levels of free O, OH and halogen atoms, which are from separate first-order PBE0 runs in our DFT code.", "CCSD(T)": "On restricted Hartree–Fock orbitals with a frozen core, in def2-TZVPP, plus MP2's change on going to def2-QZVPP. It isn't extrapolated to a complete basis. Transition metals' outer s and p shells, and the d shells of Ga to Br and In to I, are correlated in these valence bases with no counterpoise correction, which overbinds their saddles and complexes (by up to 26 kJ/mol, or 39%, in a few tests in MP2).", "thermal_terms": "Ideal gases at 1 bar, of rigid rotors with unscaled harmonic vibrations, each in one conformer. The entropy of modes under about 100 cm⁻¹ is damped by Grimme's formula. All the methods share these terms.", "rates": "Transition-state theory from the free reactants over each saddle, with Eckart's tunnelling. That is in series with their meeting, as hard spheres 5 Å across, and with the products' parting, by detailed balance with such a meeting (or for a single product, with its falling apart at kT/h). They're forward rates, in the limit of high pressure, with any complex in a steady state. An error of 10 kJ/mol changes one eightfold at 300 °C. The shared entropies' error can be tenfold too, and isn't in the spread."}, "known_errors": ["Against measurements on small molecules, ωB97M-V missed three of our five marks. Its reaction enthalpies are off by 7 kJ/mol on average (8%) in 27 cases with no transition metal, which passed, and by 20 (24%) in 14 with one, which missed. Its 16 rates of abstraction are off threefold on average, which passed. Its 12 other rates are off twentyfold, and their changes between like cases by 106%, which missed. The worst are its only two of transition metals: Ti(NMe2)4 with NH3 is ten million times too slow, for no known reason, and Fe(CO)4 with H2, which changes spin, 20,000 times too fast. Its 20 activation energies are off by 7 kJ/mol (42%), which missed. In that order CCSD(T), which lacks that Ti case, is off by 6%, 16%, elevenfold, eightfold and 21%. Four more cases have no calculated rate. Nearly all the rates are of silanes and germanes, and none is of Mo, W, Ru, Rh or Ir, nor of an exchange between centres, a silylation, an addition to an oxo or a transfer of O.", "In 47 random cases with a rate, most of them small, a separate search from other random starts gave one over ten times higher in 1 (2%), by 300,000 times, and over ten times lower in 2.", "DFT refines only the potential's lowest saddle for a stage, unless that fails. "], "molecules": {"HfH3I": {"spin": "singlet", "reacting_bonds": ["Hf–I 2.66 Å, order 1.17"], "charges_e": ["Hf +0.66"], "dipole_D": 0.13, "symmetry_number": 3}, "SiH4": {"spin": "singlet", "reacting_bonds": ["Si–H 1.48 Å, order 0.96"], "charges_e": ["Si +0.29"], "dipole_D": 0.0, "symmetry_number": 12}, "HfH4": {"spin": "singlet", "reacting_bonds": ["Hf–H 1.85 Å, order 0.96"], "charges_e": ["Hf +0.76"], "dipole_D": 0.01, "symmetry_number": 12}, "SiH3I": {"spin": "singlet", "reacting_bonds": ["Si–I 2.42 Å, order 1.14"], "charges_e": ["Si +0.28"], "dipole_D": 1.18, "symmetry_number": 3}}, "reaction_enthalpy_at_298_K_kJ_mol": {"ωB97M-V": 125.0, "PW6B95-D3(BJ)": 129.7, "PBE0-D3(BJ)": 126.1, "r²SCAN-D4": 131.6, "CCSD(T)": 135.4, "range": "10.4 kJ/mol, 8% of their mean size", "signs": "agree"}, "of_which_zero_point_kJ_mol": -3.4, "reaction_entropy_at_298_K_J_mol_K": -1.1, "ωB97M-V_reaction_free_energy_at_1_bar_kJ_mol": {"100 °C": 125.4, "200 °C": 125.4, "300 °C": 125.5, "400 °C": 125.4}, "paths": [{"whole_spin": "singlet", "tries": 64, "path": "The lowest found. A lower one may exist.", "stages": [{"no_barrier": "On the potential the free products can fall together into the reactants' complex with no barrier. ωB97X-D3(BJ) single points at 20 places on that approach, from +1 to -180 kJ/mol over those molecules in their lowest spins, show none over 4 kJ/mol, though one between two of them wouldn't show, and that functional and basis tend to bind more than ωB97M-V does."}], "lowest_complexes_found": [{"what": "the reactants' complex", "enthalpy_over_the_free_reactants_at_298_K_kJ_mol": {"ωB97M-V": -31.5, "PW6B95-D3(BJ)": -39.5, "PBE0-D3(BJ)": -39.6, "r²SCAN-D4": -35.9, "range": "8.1 kJ/mol, 22% of their mean size", "signs": "agree"}, "entropy_at_298_K_J_mol_K": -128.6, "parting": ["Hf–I 2.67 Å, order 1.12", "Si–H 1.51 Å, order 0.78"], "forming": ["Hf–H 2.23 Å, order 0.15", "Si–I 5.16 Å, order 0.00"], "other_bonds_between_the_two": ["Hf–Si 2.82 Å, order 0.40", "Hf–H 2.24 Å, order 0.16"], "charge_on_the_first_reactants_atoms_e": -0.18}]}], "rates": {"no_saddle": "The methods enter only by the reaction's free energy, so their agreement says nothing of the rate's error.", "°C": [100, 200, 300, 400], "log10_rate_constant_cm3_per_molecule_and_s": {"ωB97M-V": [-27.2, -23.4, -21.0, -19.2], "PW6B95-D3(BJ)": [-27.8, -23.9, -21.4, -19.6], "PBE0-D3(BJ)": [-27.3, -23.5, -21.1, -19.3], "r²SCAN-D4": [-28.1, -24.1, -21.6, -19.7], "CCSD(T)": [-28.6, -24.6, -21.9, -20.0], "range": [1.4, 1.2, 0.9, 0.8]}, "ωB97M-V_log10_chance_per_collision": [-17.8, -14.1, -11.7, -10.0], "ωB97M-V_limited_at_300_°C_by": "the products' parting, so this is only a ceiling, and the need to line up can make the real rate far lower"}, "run_times": ["search over shapes, conformers and spins, with the learned potential OrbMol-v2, 4 runs (5 atoms): 13 to 16 s each on 4 vCPUs (AMD EPYC, Intel Xeon).", "ωB97X-D3(BJ) relaxations and vibrations, and single points in four functionals, in PySCF, 4 runs (5 atoms): 24 to 127 s each on 4 vCPUs (AMD EPYC, Intel Xeon).", "search for a reaction's path, with the learned potential OrbMol-v2 (10 atoms): 201 s on 16 vCPUs (AMD EPYC).", "ωB97X-D3(BJ) single points along a path, in PySCF (10 atoms): 184 s on 8 vCPUs (AMD EPYC).", "ωB97X-D3(BJ) relaxation of a complex, its vibrations, and single points in four functionals, in PySCF (10 atoms): 190 s on 8 vCPUs (AMD EPYC).", "CCSD(T) in a triple-zeta basis, and MP2 in that and a quadruple-zeta one, in PySCF, 4 runs (5 atoms): 18 to 174 s each on 4 vCPUs (AMD EPYC, Intel Xeon)."]}